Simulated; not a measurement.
{"reaction": "Ru(CO)4 + HCl → RuHCl(CO)4", "what": "Oxidative addition in the gas: the metal inserts into the Cl–H bond of HCl.", "about": "One reaction of two uncharged molecules in the gas. The first is a precursor for atomic layer or chemical vapour deposition, a fragment of one or the product of its earlier exchanges, and the other a co-reactant, etchant, by-product or radical that it may meet. Such reactions run where doses overlap, and are only analogues of those on a surface. The reaction was listed by rule, so the same pair may react faster in another way, and its molecules may never have been made. Each is taken as a monomer, though some, such as BH3 and many of Al's, dimerise. Formulas show which atoms are joined, and no multiple bonds.", "method": {"program": "PySCF 2.15.1, in Gaussian basis sets with density fitting. Elements beyond Kr have scalar-relativistic core potentials, and lighter ones no relativity.", "search": "The learned potential OrbMol-v2 searched each molecule's shapes, conformers and spins. It sought the path from random guesses with the bonds half made, and by drawing the free molecules together, and followed each saddle down on both sides. Isomers of one complex are taken to interconvert freely.", "structures": "The lowest few forms of each molecule and the lowest path's saddles were relaxed in ωB97X-D3(BJ), in def2-TZVP with def2-SVP on C and H. So were that path's intermediates, and the reactants' complex and the deepest one where the potential binds them by over 34 kJ/mol, in one whole spin. That functional also gave the harmonic vibrations (by finite differences), the dipoles, the Mayer bond orders and the Hirshfeld charges, whose free atoms are spherical, spin-restricted Hartree–Fock ones.", "energies": "Single points on those structures in def2-TZVPD, with no counterpoise correction. ωB97M-V is the main method, and each molecule has the spin that is lowest in it. Open shells are unrestricted, and so is a singlet saddle, pair's complex or molecule with a partly filled d shell, where ωB97X-D3(BJ) finds that lower. Those states were tested for stability only in that functional, from which the others start. The d⁰ molecules of Cr, Ru and Os were tested too, unless a doubt says otherwise, but are taken as open shells only where all four functionals prefer that by 8 kJ/mol or more, since exact exchange favours it. Other singlet molecules are restricted and untested. r²SCAN has no exact exchange, and usually puts barriers too low. Spin–orbit coupling is left out, but for the levels of free O, OH and halogen atoms, which are from separate first-order PBE0 runs in our DFT code.", "CCSD(T)": "On restricted Hartree–Fock orbitals with a frozen core, in def2-TZVPP, plus MP2's change on going to def2-QZVPP. It isn't extrapolated to a complete basis. Transition metals' outer s and p shells, and the d shells of Ga to Br and In to I, are correlated in these valence bases with no counterpoise correction, which overbinds their saddles and complexes (by up to 26 kJ/mol, or 39%, in a few tests in MP2).", "thermal_terms": "Ideal gases at 1 bar, of rigid rotors with unscaled harmonic vibrations, each in one conformer. The entropy of modes under about 100 cm⁻¹ is damped by Grimme's formula. All the methods share these terms.", "rates": "Transition-state theory from the free reactants over each saddle, with Eckart's tunnelling. That is in series with their meeting, as hard spheres 5 Å across, and with the products' parting, by detailed balance with such a meeting (or for a single product, with its falling apart at kT/h). They're forward rates, in the limit of high pressure, with any complex in a steady state. An error of 10 kJ/mol changes one eightfold at 300 °C. The shared entropies' error can be tenfold too, and isn't in the spread."}, "known_errors": ["Against measurements on small molecules, ωB97M-V missed three of our five marks. Its reaction enthalpies are off by 7 kJ/mol on average (8%) in 27 cases with no transition metal, which passed, and by 20 (24%) in 14 with one, which missed. Its 16 rates of abstraction are off threefold on average, which passed. Its 12 other rates are off twentyfold, and their changes between like cases by 106%, which missed. The worst are its only two of transition metals: Ti(NMe2)4 with NH3 is ten million times too slow, for no known reason, and Fe(CO)4 with H2, which changes spin, 20,000 times too fast. Its 20 activation energies are off by 7 kJ/mol (42%), which missed. In that order CCSD(T), which lacks that Ti case, is off by 6%, 16%, elevenfold, eightfold and 21%. Four more cases have no calculated rate. Nearly all the rates are of silanes and germanes, and none is of Mo, W, Ru, Rh or Ir, nor of an exchange between centres, a silylation, an addition to an oxo or a transfer of O.", "In 47 random cases with a rate, most of them small, a separate search from other random starts gave one over ten times higher in 1 (2%), by 300,000 times, and over ten times lower in 2.", "DFT refines only the potential's lowest saddle for a stage, unless that fails. "], "molecules": {"Ru(CO)4": {"spin": "singlet", "charges_e": ["Ru +0.13"], "dipole_D": 1.3, "symmetry_number": 2}, "HCl": {"spin": "singlet", "reacting_bonds": ["Cl–H 1.28 Å, order 0.99"], "charges_e": ["Cl -0.13"], "dipole_D": 1.26, "symmetry_number": 1}, "RuHCl(CO)4": {"spin": "singlet", "reacting_bonds": ["Ru–Cl 2.40 Å, order 0.81", "Ru–H 1.61 Å, order 0.84"], "charges_e": ["Ru +0.24"], "dipole_D": 4.14, "symmetry_number": 1}}, "the_parted_bond_in_the_product": "Cl–H 2.83 Å, order 0.00", "reaction_enthalpy_at_298_K_kJ_mol": {"ωB97M-V": -149.8, "PW6B95-D3(BJ)": -121.4, "PBE0-D3(BJ)": -124.5, "r²SCAN-D4": -128.1, "CCSD(T)": -135.5, "range": "28.4 kJ/mol, 22% of their mean size", "signs": "agree"}, "of_which_zero_point_kJ_mol": 10.5, "reaction_entropy_at_298_K_J_mol_K": -146.9, "ωB97M-V_reaction_free_energy_at_1_bar_kJ_mol": {"100 °C": -94.8, "200 °C": -79.9, "300 °C": -65.0, "400 °C": -50.2}, "paths": [{"whole_spin": "singlet", "tries": 192, "path": "The lowest found. A lower one may exist.", "stages": [{"saddle_between": "an intermediate with both the old and the new bonds and the product, by descents in DFT", "imaginary_mode_cm-1": "294i", "enthalpy_over_the_free_reactants_at_298_K_kJ_mol": {"ωB97M-V": -20.9, "PW6B95-D3(BJ)": -7.5, "PBE0-D3(BJ)": -16.9, "r²SCAN-D4": -25.7, "CCSD(T)": -14.6, "range": "18.2 kJ/mol, 106% of their mean size", "signs": "agree"}, "of_which_zero_point_kJ_mol": 0.7, "entropy_at_298_K_J_mol_K": -145.6, "parting": ["Cl–H 1.45 Å, order 0.59"], "forming": ["Ru–Cl 2.59 Å, order 0.47", "Ru–H 1.83 Å, order 0.35"], "charge_on_the_first_reactants_atoms_e": 0.08, "structure_Å": "Ru 0.00 0.00 0.00; C 1.22 1.49 -0.41; O 2.03 2.26 -0.62; C -0.05 0.44 1.91; O -0.10 0.69 3.01; C -0.11 -0.55 -1.87; O -0.20 -0.87 -2.96; C 0.82 -1.65 0.42; O 1.37 -2.62 0.66; Cl -2.51 0.64 -0.13; H -1.74 -0.55 0.17"}]}], "rates": {"°C": [100, 200, 300, 400], "log10_rate_constant_cm3_per_molecule_and_s": {"ωB97M-V": [-11.1, -11.6, -11.9, -12.0], "PW6B95-D3(BJ)": [-13.0, -13.1, -13.1, -13.1], "PBE0-D3(BJ)": [-11.7, -12.0, -12.2, -12.3], "r²SCAN-D4": [-10.5, -11.1, -11.4, -11.7], "CCSD(T)": [-12.0, -12.3, -12.4, -12.5], "range": [2.5, 2.0, 1.7, 1.4]}, "ωB97M-V_log10_chance_per_collision": [-1.7, -2.2, -2.6, -2.8], "ωB97M-V_limited_at_300_°C_by": "a saddle", "ωB97M-V_tunnelling_factor_at_the_highest_saddle": [1.0, 1.0, 1.0, 1.0]}, "doubts": ["A single product has to lose its energy in collisions, so at a reactor's low pressure the rate can be far lower, or the product may fall apart in another way.", "Some of these results are doubtful; see the notes after them."], "notes_on_the_results": {"doubts": ["In DFT the singlet path stops at an intermediate, and the rest of the way wasn't followed, so a higher saddle may have been missed.", "Its highest saddle lies below the free reactants in electronic energy, where transition-state theory overstates the rate. No barrier was sought on the way into the complex before it."]}, "run_times": ["search over shapes, conformers and spins, with the learned potential OrbMol-v2, 3 runs (2 to 11 atoms): 10 to 55 s each on 4 vCPUs (AMD EPYC).", "ωB97X-D3(BJ) relaxations and vibrations, and single points in four functionals, in PySCF, 2 runs (9 to 11 atoms): 677 to 1,392 s each on 8 vCPUs (AMD EPYC, Intel Xeon).", "ωB97X-D3(BJ) relaxations and vibrations, and single points in four functionals, in PySCF (2 atoms): 8 s on 4 vCPUs (AMD EPYC).", "search for a reaction's path, with the learned potential OrbMol-v2, 2 runs (11 atoms): 233 to 349 s each on 16 vCPUs (AMD EPYC).", "ωB97X-D3(BJ) saddle search and vibrations, and single points in four functionals, in PySCF (11 atoms): 1,425 s on 8 vCPUs (AMD EPYC).", "CCSD(T) in a triple-zeta basis, and MP2 in that and a quadruple-zeta one, in PySCF, 2 runs (11 atoms): 1,772 to 2,796 s each on 32 vCPUs (AMD EPYC, Intel Xeon).", "CCSD(T) in a triple-zeta basis, and MP2 in that and a quadruple-zeta one, in PySCF (9 atoms): 1,792 s on 16 vCPUs (AMD EPYC).", "CCSD(T) in a triple-zeta basis, and MP2 in that and a quadruple-zeta one, in PySCF (2 atoms): 4 s on 4 vCPUs (AMD EPYC)."]}